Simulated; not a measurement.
{"material": "P-43m Cu₃NbSe₄(110) on Pn-3m SiC₂N₄(110)", "family": "junctions of semiconductors and insulators", "design": {"substrate": "SiC2N4", "film": "Cu3NbSe4", "fit": 1}, "method": "One abrupt interface between two stoichiometric slabs in vacuum, at 0 K, with the film strained to the substrate. Indices are on the axes of each space group's standard setting. Each crystal was relaxed beforehand in r²SCAN+rVV10 in VASP. The learned potential PET-MAD ranked its faces and endings, and with D3 chose the arrangement, and but for magnetic metals and some other magnets set the film's thinning and inner displacements and each slab's far face, which DFT holds as they are. r²SCAN+rVV10 in our DFT code (PAW, 480 eV, dipole correction) relaxed up to 6 Å on each side of the interface, and the same atoms of each slab alone, for up to three pairs of endings. The values are those of the pair with the highest work of separation less the cost of its two cuts, which is the potential's less what the bare slabs gain in DFT. That pair's bare substrate is then looked up in a table, made once beforehand, of the slabs that this library's calculations relaxed for the same cut of that face. The lowest in the same cell and on the same k-mesh is taken, unless one on another mesh, or in a smaller cell that tiles this one, is clearly lower. Any with more paired anions is passed over. Here that gives none that is over 0.05 J/m² lower than the search's own. The bare film is the search's own, and may not be its lowest. The film is then joined to the relaxed bare substrate again, as it is wherever under 0.5 J/m² of work is left. On that build the new cell ends 0.52 J/m² below the first, so it's reported, and its positions from the learned potential are that placing's. The single points of both bare slabs are then that build's too, as are the bulk runs that line the slabs up. HSE06's edges are from an earlier build, and keep the places that they have there against the middle of r²SCAN+rVV10's gap. Band edges are those of the unstrained bulk crystals in HSE06, plus any spin–orbit shift, lined up by the atoms' potentials in each slab's middle, and followed to the interface along any field there. The spin–orbit shifts of Cu₃NbSe₄ are from r²SCAN in VASP.", "check_against_measurements": {"summary": "The valence offsets were compared with published measurements on 103 pairs, whatever face was measured, and the conduction offsets on 40, many of them derived from measured gaps. They were 0.91 and 0.93 eV off (root mean square). Half of the valence offsets were within 0.38 eV, but 19 missed by over 1 eV, and the worst by 3.9 eV. Sorted afterwards, those with a face that is said to be made neutral by a partly filled plane, or with a warning of a field, did no better than predicting no change, and those with a gap of over 6 eV were about 1.2 eV off. The work and the dipole are unchecked. About a fifth of the library was added after this comparison: most of its magnets, ordered alloys and semimetals, every crystal of over 24 atoms, and those with Pr, Nd or a noble gas.", "properties": {"valence offset": {"bar": "missed, with a mean error in a change of 0.92 eV, against a bar of 0.35 and 1.76 for predicting no change", "least_change_taken_as_resolved": "0.95 eV"}, "conduction offset": {"bar": "missed, with a mean error in a change of 0.70 eV, against a bar of 0.35 and 1.42 for predicting no change", "least_change_taken_as_resolved": "0.95 eV"}}}, "warnings": ["Nothing tests how far the two crystals would react in time, or whether this interface could be grown. Other faces, endings or oxygen contents can give very different values."], "caution": "Some of these results are doubtful; see the notes after them.", "substrate": {"formula": "SiC2N4", "space_group": "Pn-3m", "lattice_lengths_A": [6.639, 6.639, 6.639], "face": "(110)", "cells_in_the_ending": 1, "outer_planes_before_relaxing": "N, C at 1.0 Å, N at 2.0 Å (the cut goes through a plane of N₂, and leaves it partly filled, with N)", "on_the_relaxed_bare_face": "each element's outermost atom lies at a depth of 0.0 Å for N, 0.1 Å for C and 1.2 Å for Si", "hse06_gap_eV": 5.56, "r2scan_rvv10_gap_without_spin_orbit_coupling_eV": 4.79, "spin_orbit_coupling_included": false, "bare_ionisation_energy_eV": 7.33, "bare_electron_affinity_eV": 1.77}, "film": {"formula": "Cu3NbSe4", "space_group": "P-43m", "lattice_lengths_A": [5.622, 5.622, 5.622], "face": "(110)", "cells_in_the_ending": 1, "outer_planes_before_relaxing": "CuSe, CuNbSe₂ at 2.0 Å (the cut goes through a plane of Cu₂Se₂, and leaves it partly filled, with CuSe)", "on_the_relaxed_bare_face": "each element's outermost atom lies at a depth of 0.0 Å for Se, 0.5 Å for Cu and 2.0 Å for Nb", "note": "The lattice lengths are the unstrained crystal's, and the bare levels the strained film's.", "hse06_gap_eV": 2.15, "r2scan_rvv10_gap_without_spin_orbit_coupling_eV": 1.51, "spin_orbit_coupling_included": true, "bare_ionisation_energy_eV": null, "bare_electron_affinity_eV": null}, "fit": "3 cells of Cu₃NbSe₄(110) on 2 of SiC₂N₄(110), with [1-11] along [1-10], in 124.7 Å² and 256 atoms; the film is strained by −3.6% and −3.6% in the plane and +2.8% along its normal", "values": {"valence_offset_eV": null, "conduction_offset_eV": null, "work_of_separation_J_per_m2": 0.42, "shortest_distance_across_A": 1.94, "interface_dipole_eV": null, "alignment": null}, "standard_errors": {}, "definitions": {"valence_offset_eV": "The film's valence edge less the substrate's.", "conduction_offset_eV": "The film's conduction edge less the substrate's.", "work_of_separation_J_per_m2": "The energy to part the interface into two relaxed slabs, with the film still strained.", "shortest_distance_across_A": "The shortest distance between an atom of the substrate and one of the film.", "interface_dipole_eV": "How far joining raises the film's levels against the substrate's, from where a common vacuum level puts them."}, "search": ["the learned potential PET-MAD, with D3's dispersion, relaxed 32 placings, and has a work of separation of 0.46 J/m² for the first joined cell, against its own bare slabs", "SiC₂N₄ ends, before relaxing and in one cell of its face, in N, C at 1.0 Å, N at 2.0 Å (the cut goes through a plane of N₂, and leaves it partly filled, with N)", "Cu₃NbSe₄ ends, before relaxing and in one cell of its face, in CuSe, CuNbSe₂ at 2.0 Å (the cut goes through a plane of Cu₂Se₂, and leaves it partly filled, with CuSe)"], "other_endings": [], "bonding": "shortest distance across 1.94 Å (Cu–N, the film's atom first); contacts within 1.17 times their covalent radii and 0.7 Å of both atoms' shortest: Cu–N 2.4 per nm² at 1.94–2.18 Å", "structure": {"cell_A": [[0.0, 9.39, 0.0], [-13.279, 0.0, 0.0], [0.0, 0.0, 57.6]], "symbols": "N C N Si Si C C N N N N N N C C N N Si Si C C N N N N N N C C N N Si Si C C N N N N N N C C N N Si Si C C N N N N N C N N C N Si Si C C N N N N N N C C N N Si Si C C N N N N N N C C N N Si Si C C N N N N N N C C N N Si Si C C N N N N N C N Se Cu Cu Nb Se Se Se Cu Cu Se Cu Nb Se Se Se Cu Cu Se Cu Nb Se Se Se Cu Cu Se Cu Nb Se Se Se Cu Cu Se Cu Nb Se Se Se Cu Cu Se Cu Nb Se Se Cu Se Se Cu Cu Nb Se Se Se Cu Cu Se Cu Nb Se Se Se Cu Cu Se Cu Nb Se Se Se Cu Cu Se Cu Nb Se Se Se Cu Cu Se Cu Nb Se Se Se Cu Cu Se Cu Nb Se Se Cu Se Se Cu Cu Nb Se Se Se Cu Cu Se Cu Nb Se Se Se Cu Cu Se Cu Nb Se Se Se Cu Cu Se Cu Nb Se Se Se Cu Cu Se Cu Nb Se Se Se Cu Cu Se Cu Nb Se Se Cu Se", "substrate_atoms": 112, "positions_from_the_learned_potential_A": [[-4.81, 4.97, 6.92], [-5.18, 5.06, 8.04], [-5.51, 5.14, 9.26], [-6.69, 5.15, 10.37], [-2.95, 0.44, 10.9], [-1.91, 7.36, 10.5], [-1.57, 2.67, 10.26], [-2.76, 8.24, 10.74], [-1.18, 6.46, 10.28], [-1.98, 1.5, 10.15], [-1.09, 3.74, 10.33], [-4.21, 1.0, 11.8], [-6.12, 5.23, 11.96], [-4.94, 0.45, 12.62], [-5.18, 4.98, 12.68], [-5.67, 0.0, 13.43], [-4.29, 4.69, 13.43], [-6.64, 0.0, 14.8], [-3.32, 4.69, 14.8], [-1.66, 2.35, 14.8], [-1.66, 7.04, 14.8], [-2.35, 3.33, 14.8], [-0.97, 1.37, 14.8], [-2.35, 6.06, 14.8], [-0.97, 8.02, 14.8], [-4.29, 4.69, 16.16], [-5.67, 0.0, 16.16], [-4.98, 4.69, 17.14], [-4.98, 0.0, 17.14], [-5.67, 4.69, 18.12], [-4.29, 0.0, 18.12], [-6.64, 4.69, 19.49], [-3.32, 0.0, 19.49], [-1.66, 7.04, 19.49], [-1.66, 2.35, 19.49], [-2.35, 8.02, 19.49], [-0.97, 6.06, 19.49], [-2.35, 1.37, 19.49], [-0.97, 3.33, 19.49], [-4.32, 0.03, 20.85], [-5.66, 4.68, 20.86], [-5.3, 8.9, 21.33], [-4.71, 5.22, 21.38], [-6.3, 8.41, 21.79], [-3.75, 5.75, 21.91], [-6.94, 7.97, 23.3], [-2.94, 5.62, 23.39], [-2.24, 2.92, 23.48], [-1.17, 7.6, 23.57], [-2.67, 4.0, 23.76], [-1.88, 1.79, 23.23], [-1.47, 6.46, 23.29], [-0.82, 8.7, 23.9], [-5.7, 7.92, 24.48], [-4.81, 7.1, 24.52], [-3.91, 6.29, 24.63], [-11.44, 4.97, 6.92], [-11.82, 5.06, 8.04], [-12.14, 5.14, 9.26], [-0.05, 5.15, 10.37], [-9.59, 0.44, 10.9], [-8.55, 7.36, 10.5], [-8.21, 2.67, 10.26], [-9.4, 8.24, 10.74], [-7.82, 6.46, 10.28], [-8.62, 1.5, 10.15], [-7.73, 3.74, 10.33], [-10.85, 1.0, 11.8], [-12.75, 5.23, 11.96], [-11.58, 0.45, 12.62], [-11.82, 4.98, 12.68], [-12.31, 0.0, 13.43], [-10.92, 4.69, 13.43], [0.0, 0.0, 14.8], [-9.96, 4.69, 14.8], [-8.3, 2.35, 14.8], [-8.3, 7.04, 14.8], [-8.99, 3.33, 14.8], [-7.61, 1.37, 14.8], [-8.99, 6.06, 14.8], [-7.61, 8.02, 14.8], [-10.92, 4.69, 16.16], [-12.31, 0.0, 16.16], [-11.62, 4.69, 17.14], [-11.62, 0.0, 17.14], [-12.31, 4.69, 18.12], [-10.92, 0.0, 18.12], [0.0, 4.69, 19.49], [-9.96, 0.0, 19.49], [-8.3, 7.04, 19.49], [-8.3, 2.35, 19.49], [-8.99, 8.02, 19.49], [-7.61, 6.06, 19.49], [-8.99, 1.37, 19.49], [-7.61, 3.33, 19.49], [-10.95, 9.37, 20.86], [-12.32, 4.73, 20.88], [-11.92, 0.43, 21.41], [-11.37, 4.31, 21.49], [-12.9, 0.88, 21.95], [-10.39, 3.94, 22.1], [-0.46, 0.89, 23.43], [-9.68, 3.31, 23.49], [-8.53, 0.78, 23.41], [-8.07, 5.43, 23.6], [-8.97, 1.84, 23.06], [-8.12, 9.08, 23.75], [-8.51, 4.39, 24.05], [-7.61, 6.44, 23.13], [-12.77, 1.58, 24.65], [-11.8, 2.3, 24.65], [-10.84, 3.04, 24.71], [-8.86, 0.52, 50.68], [-11.24, 4.53, 50.11], [-5.61, 7.35, 48.66], [-7.85, 8.88, 48.66], [-9.93, 3.51, 48.49], [-7.85, 6.48, 48.67], [-11.19, 6.57, 46.55], [-8.86, 7.24, 46.62], [-11.17, 4.16, 46.54], [-9.0, 0.26, 46.64], [-7.85, 4.2, 44.54], [-10.06, 5.77, 44.53], [-7.76, 6.61, 44.53], [-10.09, 3.33, 44.54], [-0.12, 3.44, 42.47], [-11.11, 4.17, 42.49], [-8.9, 7.3, 42.49], [-11.19, 6.57, 42.51], [-10.06, 1.07, 40.45], [-12.28, 2.64, 40.45], [-9.98, 3.48, 40.45], [-7.87, 6.46, 40.45], [-11.19, 6.57, 38.38], [-8.9, 7.3, 38.4], [-11.11, 4.17, 38.4], [-0.12, 3.44, 38.42], [-7.85, 4.2, 36.36], [-10.06, 5.77, 36.36], [-7.76, 6.61, 36.36], [-10.09, 3.33, 36.36], [-0.12, 3.44, 34.3], [-11.11, 4.17, 34.32], [-8.9, 7.3, 34.32], [-11.19, 6.57, 34.33], [-10.06, 1.07, 32.27], [-12.28, 2.64, 32.27], [-9.98, 3.48, 32.27], [-7.87, 6.46, 32.27], [-11.23, 6.54, 30.18], [-8.97, 7.29, 30.27], [-11.09, 4.13, 30.19], [-0.13, 3.44, 30.25], [-7.82, 4.24, 28.15], [-10.07, 5.77, 28.15], [-7.72, 6.65, 28.32], [-10.06, 3.35, 28.15], [-8.99, 7.57, 26.62], [-11.08, 6.76, 26.13], [-0.01, 3.65, 50.68], [-2.39, 7.66, 50.11], [-10.03, 1.09, 48.66], [-12.27, 2.63, 48.66], [-1.07, 6.64, 48.49], [-12.28, 0.22, 48.67], [-2.34, 0.31, 46.55], [-0.01, 0.98, 46.62], [-2.32, 7.29, 46.54], [-0.15, 3.39, 46.64], [-12.27, 7.33, 44.54], [-1.21, 8.9, 44.53], [-12.19, 0.35, 44.53], [-1.23, 6.46, 44.54], [-4.55, 6.57, 42.47], [-2.26, 7.3, 42.49], [-0.05, 1.04, 42.49], [-2.34, 0.31, 42.51], [-1.21, 4.2, 40.45], [-3.42, 5.77, 40.45], [-1.13, 6.61, 40.45], [-12.3, 0.2, 40.45], [-2.34, 0.31, 38.38], [-0.05, 1.04, 38.4], [-2.26, 7.3, 38.4], [-4.55, 6.57, 38.42], [-12.27, 7.33, 36.36], [-1.21, 8.9, 36.36], [-12.19, 0.35, 36.36], [-1.23, 6.46, 36.36], [-4.55, 6.57, 34.3], [-2.26, 7.3, 34.32], [-0.05, 1.04, 34.32], [-2.34, 0.31, 34.33], [-1.21, 4.2, 32.27], [-3.42, 5.77, 32.27], [-1.13, 6.61, 32.27], [-12.3, 0.2, 32.27], [-2.38, 0.28, 30.18], [-0.12, 1.03, 30.27], [-2.23, 7.26, 30.19], [-4.56, 6.57, 30.25], [-12.25, 7.37, 28.15], [-1.22, 8.9, 28.15], [-12.14, 0.39, 28.32], [-1.21, 6.48, 28.15], [-0.13, 1.31, 26.62], [-2.23, 0.5, 26.13], [-4.44, 6.78, 50.68], [-6.81, 1.4, 50.11], [-1.18, 4.22, 48.66], [-3.42, 5.76, 48.66], [-5.5, 0.38, 48.49], [-3.43, 3.35, 48.67], [-6.77, 3.44, 46.55], [-4.44, 4.11, 46.62], [-6.75, 1.03, 46.54], [-4.58, 6.52, 46.64], [-3.42, 1.07, 44.54], [-5.64, 2.64, 44.53], [-3.34, 3.48, 44.53], [-5.66, 0.2, 44.54], [-8.97, 0.31, 42.47], [-6.68, 1.04, 42.49], [-4.47, 4.17, 42.49], [-6.76, 3.44, 42.51], [-5.63, 7.33, 40.45], [-7.85, 8.9, 40.45], [-5.55, 0.35, 40.45], [-3.45, 3.33, 40.45], [-6.76, 3.44, 38.38], [-4.47, 4.17, 38.4], [-6.69, 1.04, 38.4], [-8.98, 0.31, 38.42], [-3.42, 1.07, 36.36], [-5.64, 2.64, 36.36], [-3.34, 3.48, 36.36], [-5.66, 0.2, 36.36], [-8.97, 0.31, 34.3], [-6.68, 1.04, 34.32], [-4.47, 4.17, 34.32], [-6.76, 3.44, 34.33], [-5.63, 7.33, 32.27], [-7.85, 8.9, 32.27], [-5.55, 0.35, 32.27], [-3.45, 3.33, 32.27], [-6.8, 3.41, 30.18], [-4.55, 4.16, 30.27], [-6.66, 1.0, 30.19], [-8.98, 0.31, 30.25], [-3.39, 1.11, 28.15], [-5.64, 2.64, 28.15], [-3.29, 3.52, 28.32], [-5.64, 0.22, 28.15], [-4.56, 4.44, 26.62], [-6.66, 3.63, 26.13]], "relaxed_positions_A": [[-4.81, 4.97, 6.92], [-5.18, 5.06, 8.04], [-5.51, 5.14, 9.26], [-6.69, 5.15, 10.37], [-2.95, 0.44, 10.9], [-1.91, 7.36, 10.5], [-1.57, 2.67, 10.26], [-2.76, 8.24, 10.74], [-1.18, 6.46, 10.28], [-1.98, 1.5, 10.15], [-1.09, 3.74, 10.33], [-4.21, 1.0, 11.8], [-6.12, 5.23, 11.96], [-4.94, 0.45, 12.62], [-5.18, 4.98, 12.68], [-5.67, 0.0, 13.43], [-4.29, 4.69, 13.43], [-6.64, 0.0, 14.8], [-3.32, 4.69, 14.8], [-1.66, 2.35, 14.8], [-1.66, 7.04, 14.8], [-2.35, 3.33, 14.8], [-0.97, 1.37, 14.8], [-2.35, 6.06, 14.8], [-0.97, 8.02, 14.8], [-4.29, 4.69, 16.16], [-5.67, 0.0, 16.16], [-4.98, 4.69, 17.14], [-4.98, 0.0, 17.14], [-5.67, 4.69, 18.12], [-4.29, 0.0, 18.12], [-6.64, 4.69, 19.49], [-3.32, 0.0, 19.49], [-1.66, 7.04, 19.49], [-1.66, 2.35, 19.49], [-2.35, 8.02, 19.49], [-0.97, 6.06, 19.49], [-2.35, 1.37, 19.49], [-0.97, 3.33, 19.49], [-4.34, -0.03, 20.86], [-5.66, 4.7, 20.87], [-5.25, 9.09, 21.59], [-4.84, 5.2, 21.6], [-6.19, 8.88, 22.33], [-4.02, 5.71, 22.32], [-6.85, 8.09, 23.68], [-3.06, 5.55, 23.72], [-2.28, 2.91, 23.46], [-1.26, 7.64, 23.49], [-2.67, 3.93, 23.98], [-1.94, 1.86, 22.97], [-1.7, 6.52, 23.57], [-0.74, 8.72, 23.39], [-5.62, 7.84, 24.84], [-4.83, 6.94, 24.96], [-4.02, 6.02, 25.09], [-11.44, 4.97, 6.92], [-11.82, 5.06, 8.04], [-12.14, 5.14, 9.26], [-0.05, 5.15, 10.37], [-9.59, 0.44, 10.9], [-8.55, 7.36, 10.5], [-8.21, 2.67, 10.26], [-9.4, 8.24, 10.74], [-7.82, 6.46, 10.28], [-8.62, 1.5, 10.15], [-7.73, 3.74, 10.33], [-10.85, 1.0, 11.8], [-12.75, 5.23, 11.96], [-11.58, 0.45, 12.62], [-11.82, 4.98, 12.68], [-12.31, 0.0, 13.43], [-10.92, 4.69, 13.43], [0.0, 0.0, 14.8], [-9.96, 4.69, 14.8], [-8.3, 2.35, 14.8], [-8.3, 7.04, 14.8], [-8.99, 3.33, 14.8], [-7.61, 1.37, 14.8], [-8.99, 6.06, 14.8], [-7.61, 8.02, 14.8], [-10.92, 4.69, 16.16], [-12.31, 0.0, 16.16], [-11.62, 4.69, 17.14], [-11.62, 0.0, 17.14], [-12.31, 4.69, 18.12], [-10.92, 0.0, 18.12], [0.0, 4.69, 19.49], [-9.96, 0.0, 19.49], [-8.3, 7.04, 19.49], [-8.3, 2.35, 19.49], [-8.99, 8.02, 19.49], [-7.61, 6.06, 19.49], [-8.99, 1.37, 19.49], [-7.61, 3.33, 19.49], [-10.93, 9.38, 20.87], [-12.24, 4.65, 20.84], [-11.89, 0.57, 21.31], [-11.32, 4.02, 21.3], [-12.85, 1.16, 21.75], [-10.37, 3.41, 21.76], [-0.51, 0.97, 23.15], [-9.71, 3.25, 23.32], [-8.52, 0.73, 23.97], [-8.12, 5.59, 23.4], [-8.94, 1.74, 23.51], [-8.1, 9.04, 24.43], [-8.67, 4.54, 23.57], [-7.52, 6.62, 23.2], [-12.87, 1.65, 24.46], [-11.93, 2.45, 24.42], [-11.03, 3.24, 24.41], [-8.85, 0.62, 50.45], [-11.23, 4.63, 49.89], [-5.6, 7.46, 48.43], [-7.83, 8.99, 48.43], [-9.92, 3.61, 48.26], [-7.84, 6.58, 48.44], [-11.18, 6.68, 46.32], [-8.85, 7.35, 46.39], [-11.16, 4.27, 46.31], [-8.99, 0.36, 46.41], [-7.84, 4.3, 44.31], [-10.05, 5.88, 44.31], [-7.75, 6.71, 44.31], [-10.08, 3.43, 44.31], [-0.11, 3.55, 42.24], [-11.1, 4.27, 42.26], [-8.89, 7.4, 42.26], [-11.18, 6.67, 42.28], [-10.05, 1.17, 40.22], [-12.27, 2.75, 40.22], [-9.97, 3.58, 40.22], [-7.86, 6.56, 40.22], [-11.18, 6.68, 38.16], [-8.89, 7.4, 38.17], [-11.1, 4.27, 38.17], [-0.11, 3.54, 38.19], [-7.84, 4.3, 36.13], [-10.05, 5.88, 36.13], [-7.75, 6.71, 36.13], [-10.08, 3.43, 36.13], [-0.11, 3.55, 34.07], [-11.1, 4.27, 34.09], [-8.89, 7.4, 34.09], [-11.18, 6.67, 34.1], [-10.05, 1.17, 32.05], [-12.27, 2.75, 32.04], [-9.97, 3.58, 32.04], [-7.86, 6.56, 32.04], [-11.13, 6.68, 29.87], [-8.86, 7.4, 29.95], [-11.04, 4.28, 29.93], [-0.1, 3.56, 30.02], [-7.79, 4.4, 27.87], [-10.03, 5.95, 27.79], [-7.71, 6.84, 27.85], [-10.04, 3.54, 27.85], [-8.92, 7.82, 26.02], [-11.09, 6.94, 25.8], [-0.0, 3.75, 50.45], [-2.38, 7.76, 49.89], [-10.02, 1.2, 48.43], [-12.26, 2.73, 48.43], [-1.06, 6.74, 48.26], [-12.27, 0.32, 48.44], [-2.33, 0.42, 46.32], [-0.0, 1.09, 46.39], [-2.31, 7.4, 46.31], [-0.14, 3.49, 46.41], [-12.26, 7.43, 44.31], [-1.2, 9.01, 44.31], [-12.18, 0.45, 44.31], [-1.22, 6.56, 44.31], [-4.54, 6.68, 42.24], [-2.25, 7.4, 42.26], [-0.04, 1.14, 42.26], [-2.33, 0.41, 42.28], [-1.2, 4.3, 40.22], [-3.41, 5.88, 40.22], [-1.11, 6.71, 40.22], [-12.29, 0.3, 40.22], [-2.32, 0.42, 38.16], [-0.03, 1.14, 38.17], [-2.25, 7.4, 38.17], [-4.54, 6.67, 38.19], [-12.26, 7.43, 36.13], [-1.2, 9.01, 36.13], [-12.18, 0.45, 36.13], [-1.22, 6.56, 36.13], [-4.54, 6.68, 34.07], [-2.25, 7.4, 34.09], [-0.04, 1.14, 34.09], [-2.33, 0.41, 34.1], [-1.2, 4.3, 32.05], [-3.41, 5.88, 32.04], [-1.11, 6.71, 32.04], [-12.29, 0.3, 32.04], [-2.37, 0.36, 30.08], [-0.12, 1.15, 30.05], [-2.24, 7.34, 30.02], [-4.56, 6.67, 30.02], [-12.25, 7.49, 27.89], [-1.27, 8.93, 28.04], [-12.24, 0.5, 28.04], [-1.18, 6.53, 28.01], [-0.25, 1.08, 26.19], [-2.47, 0.34, 26.06], [-4.43, 6.88, 50.45], [-6.8, 1.5, 49.89], [-1.17, 4.33, 48.43], [-3.41, 5.86, 48.43], [-5.49, 0.48, 48.26], [-3.42, 3.45, 48.44], [-6.76, 3.55, 46.32], [-4.43, 4.22, 46.39], [-6.74, 1.14, 46.31], [-4.56, 6.62, 46.41], [-3.41, 1.17, 44.31], [-5.63, 2.75, 44.31], [-3.33, 3.58, 44.31], [-5.65, 0.3, 44.31], [-8.96, 0.42, 42.24], [-6.67, 1.14, 42.26], [-4.46, 4.27, 42.26], [-6.75, 3.54, 42.28], [-5.62, 7.43, 40.22], [-7.84, 9.01, 40.22], [-5.54, 0.45, 40.22], [-3.44, 3.43, 40.22], [-6.75, 3.55, 38.16], [-4.46, 4.27, 38.17], [-6.68, 1.14, 38.17], [-8.96, 0.41, 38.19], [-3.41, 1.17, 36.13], [-5.63, 2.75, 36.13], [-3.33, 3.58, 36.13], [-5.65, 0.3, 36.13], [-8.96, 0.42, 34.07], [-6.67, 1.14, 34.09], [-4.46, 4.27, 34.09], [-6.75, 3.54, 34.1], [-5.62, 7.43, 32.05], [-7.84, 9.01, 32.04], [-5.54, 0.45, 32.04], [-3.44, 3.43, 32.04], [-6.82, 3.58, 29.94], [-4.53, 4.27, 30.04], [-6.69, 1.18, 30.03], [-8.98, 0.42, 30.03], [-3.44, 1.15, 28.1], [-5.64, 2.72, 27.96], [-3.3, 3.57, 28.08], [-5.68, 0.31, 28.03], [-4.51, 4.52, 26.32], [-6.62, 3.58, 25.9]], "largest_force_eV_per_A": 0.034}, "notes_on_the_results": {"warnings": ["Alone, the slab of SiC₂N₄ has states deep in its gap, as a face that isn't fully reconstructed does. Its bare levels, the dipole and the work may therefore be far from a real surface's, and so may the line-up where the crystals hardly bond.", "Cu₃NbSe₄'s bare levels, and so the dipole, are those of its partly filled plane, and may be far from a real surface's. So may the line-up, where the crystals hardly bond.", "The joined cell has rearranged, moving an atom of N in SiC₂N₄ by 4.0 Å, and another search could end elsewhere.", "Alone, the slab of SiC₂N₄ has rearranged, moving an atom of N by 3.7 Å. Its bare levels are that slab's, and the work is measured against it.", "The comparison with measurements had each search's own bare slabs and joined cell, so it doesn't test a work that is found this way."], "why_null": "Values of bare_ionisation_energy_eV, bare_electron_affinity_eV, interface_dipole_eV, valence_offset_eV, conduction_offset_eV and alignment that aren't known to be sound are left out."}, "run_times": ["structure search with the learned potential PET-MAD and D3 (256 atoms): 1,597 s on 16 vCPUs (AMD EPYC).", "r²SCAN+rVV10 potentials and edges of a bulk crystal in our DFT code, 2 runs (8 to 14 atoms): 5 to 6 s each on 16 vCPUs (AMD EPYC).", "HSE06 band edges of a bulk crystal in our DFT code, 2 runs (8 to 14 atoms): 7 to 23 s each on 16 vCPUs (AMD EPYC).", "r²SCAN+rVV10 relaxation of a slab in our DFT code, 3 runs (112 to 256 atoms): 130 to 1,864 s each on 16 vCPUs (AMD EPYC).", "r²SCAN+rVV10 single point of a slab in our DFT code, 3 runs (112 to 256 atoms): 67 to 535 s each on 16 vCPUs (AMD EPYC, Intel Xeon).", "r²SCAN+rVV10 single point of a slab in our DFT code, 3 runs (144 to 256 atoms): 227 to 768 s each on 16 vCPUs (Intel Xeon).", "r²SCAN+rVV10 single point of a slab in our DFT code (112 atoms): 78 s on 8 vCPUs (Intel Xeon).", "potentials and band edges of a bulk crystal in our DFT code, in r²SCAN+rVV10, 2 runs (8 to 14 atoms): 5 s each on 16 vCPUs (AMD EPYC).", "search of a film's placings with the learned potential PET-MAD and D3 (256 atoms): 211 s on 16 vCPUs (AMD EPYC).", "r²SCAN+rVV10 relaxation of a slab in our DFT code (256 atoms): 777 s on 32 vCPUs (AMD EPYC).", "HSE06 band edges of SiC₂N₄, at listed points and over the zone, in our DFT code (14 atoms): 13 s on 16 vCPUs (AMD EPYC).", "HSE06 band edges of Cu₃NbSe₄, at listed points and over the zone, in our DFT code (8 atoms): 19 s on 16 vCPUs (AMD EPYC)."]}